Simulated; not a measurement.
{"property": "local vibrational modes of a defect", "host": "zinc-blende InP", "formula": "InP", "defect": "P on a site of In paired with P on a site of In", "symbol": "P_In–P_In", "charge": "-2", "space_group_of_the_host": "F-43m", "series": ["Local modes of P on a site of In paired with another defect, in zinc-blende InP", "Local modes of P_In–P_In in zinc-blende InP, by charge", "Local modes of P_In–P_In(-2) across hosts"], "method": "Every value is calculated by DFT, and not measured, in the plane-wave PAW program VASP 6.6.1, and is in the meta-GGA r²SCAN unless it's under another method's name. The cell has 64 sites, on the lattice of r²SCAN in our DFT code, with a shifted 2×2×2 k-mesh, a cutoff of 500 eV and the PAW files In_d and P_GW. Its charge has a uniform background, and its forces no correction for that. Each run began with a rough one in PBEsol, from neutral atoms, whose mismatch in charge can set off a BRMIX warning there. The form and spin that it starts from were the lowest at this charge in HSE06, in a search of many sites, shapes and spins in our DFT code, on an earlier build, in which this charge is stable for some Fermi levels. That leaves out states whose carrier spreads into the host's bands. Such a search misses a lower form in about 4% of cases. r²SCAN relaxed that start, and moved each light atom (P#1 and P#2) by ±0.02 Å along three axes. The other force constants began as the perfect supercell's in r²SCAN, with guessed springs for new bonds. Those that a local mode needs were then calculated, by further moves along it, until at least 95% of it lay along calculated moves. That analysis is by our own code. To compare methods, r²SCAN, the screened hybrid HSE06 and the GGAs PBEsol and RPBE were each set to relax the defect in a cell of 64 sites with one k-point, and to move it there along the highest of those modes, up to three (only the highest of a degenerate set), allowing for a small change in their shape. All keep that one lattice. Each method's own would change its values. There is no dispersion term, spin–orbit coupling, temperature or zero-point expansion of the lattice.", "lab_check": "For modes of heavier atoms, r²SCAN passed a check against 45 measured lines in semiconductors, with none in an oxide. It found no mode for one. Its harmonic values of the rest were 2.0% off on average and 9% at worst, and its changes between defects in one host were 8% off, with the right sign in 269 of the 270 that were over 3%. HSE06 was about 2% off, and PBEsol and RPBE 3 to 4% too low. Over both H and heavier atoms, 45 isotope shifts were 4.6% off. Most of the measured lines were read in abstracts, reviews and tables, and no mode in a gap of the host's bands was among them.", "known_error": "No larger cell was tried in this host. In silicon, a cell of this size with this k-mesh mostly gave wavenumbers up to 3% lower than one of 216 sites, and another structure for H beside Pt or Ag. Harder PAW files at 950 eV changed 115 defects' modes by 0.5% on average and 7% at most. Moving every atom changed three defects' by at most 0.2%. A mode near a band's edge can count as local in one cell and not in another, and one can be missed if it's weakly localised, above all in a gap, or if it lies mostly on a displaced neighbour. Under 1,000 cm⁻¹ HSE06's values, which come from its forces, are now and then rough. ", "definitions": "A local mode here lies outside the perfect crystal's phonon bands (over 1% above their top, or in a gap and 2.5% clear of them), and has at least 30% of its kinetic energy on the light atoms and their neighbours. The defect's other atoms may have modes of their own, which are given apart, and only where they were calculated and lie over 2% above the bands. The point group is that of the atoms within about 3 Å of the defect, to 0.05 Å. Modes that it makes degenerate are given as one, at their mean, since the cell's shape and its k-points can split them, and can lower the point group too. Wavenumbers are harmonic unless they're called anharmonic, and are for each element's commonest isotope. Whether a mode shows in infrared absorption or Raman scattering isn't calculated. A light atom's force constants and own wavenumbers are with every other atom held, along its three principal axes, and aren't lines of a spectrum. Its quartiles are those of the wavenumbers among which its kinetic energy along that axis is shared once all atoms move. Inside the host's bands these are rough, since they rest mostly on the perfect crystal's force constants, and are no sharp lines. A small v is a vacancy.", "notes": ["In the search this charge was stable over less than 0.15 eV of Fermi levels in HSE06 and not stable in r²SCAN, so it may not occur in equilibrium.", "It may have further local modes, whose calculation didn't settle."], "structure_in_r²SCAN": {"shape": "One P lies between the sites, with 3 P at 2.16 to 2.22 Å. One P lies between the sites, with 3 P at 2.16 to 2.25 Å. A 4-fold site of In is empty, 4.55 Å from the P and 5.00 Å from the P. A 4-fold site of In is empty, 1.26 Å from the P and 1.22 Å from the P. The two empty sites are 4.18 Å apart. Those two atoms are 2.16 Å apart.", "point_group": "C1", "atoms_Å": {"P#1": "0.000 0.000 0.000", "P#2": "-2.016 0.763 -0.007", "P#3": "0.379 -0.959 -1.907", "P#4": "0.847 1.847 0.886", "P#5": "-2.898 -1.125 0.786", "P#6": "-2.655 1.639 -1.974", "P#7": "-2.498 4.719 -5.003", "In#8": "1.903 -2.613 -0.689", "P#9": "-2.350 -3.947 -2.285"}, "largest_force_left_eV/Å": 0.006}, "electrons_in_r²SCAN": {"net_spin_μB": 0, "least_gap_within_one_spin_at_the_k_point_eV": 1.29, "energies_of_other_net_spins_above_it_unrelaxed_with_64_sites_and_one_k_point_eV": {"2 μB": 1.7}}, "top_of_the_host's_phonon_bands_in_r²SCAN": "341 cm⁻¹, from the force constants of a perfect cell of 216 sites. Those lack the long-range field of the longest longitudinal optical waves, which may lie higher, or in a gap. Without that field a gap among the optical bands can also close, and a mode in it then isn't listed.", "local_modes": [{"r²SCAN_wavenumber_cm⁻¹": 492, "degeneracy": 1, "lies": "44% above the host's phonon bands", "motion": "It's shared by P#1 and P#2.", "shares_of_its_kinetic_energy": {"P#1": 0.52, "P#2": 0.34, "P#3": 0.12}, "moves_for_a_longest_of_1": {"P#1": "0.77 -0.44 -0.46", "P#2": "-0.78 0.23 -0.11", "P#3": "-0.15 0.06 0.44", "P#4": "0.00 0.07 0.07", "P#5": "0.05 0.03 0.01", "P#6": "0.08 0.02 0.14"}, "changes_of_bonds_with_those_moves": {"P#1–P#2": 1.68, "P#1–P#3": -1.18, "P#1–P#4": 0.34, "P#2–P#5": -0.11, "P#2–P#6": -0.55}, "direction_of_P#1's_move": "15° from a ⟨111⟩ direction", "by_method_with_64_sites_and_one_k_point_cm⁻¹": {"r²SCAN": 496, "HSE06": 510, "PBEsol": 480, "RPBE": 484}, "methods'_range_as_%_of_their_mean": 6.1}, {"r²SCAN_wavenumber_cm⁻¹": 461, "degeneracy": 1, "lies": "35% above the host's phonon bands", "shares_of_its_kinetic_energy": {"P#1": 0.53, "P#4": 0.21, "P#3": 0.14, "P#2": 0.1}, "moves_for_a_longest_of_1": {"P#1": "-0.56 -0.54 -0.62", "P#2": "0.37 -0.18 0.16", "P#3": "-0.10 0.21 0.45", "P#4": "0.30 0.54 0.09", "P#5": "0.03 0.03 -0.04", "P#6": "-0.04 0.00 -0.14"}, "changes_of_bonds_with_those_moves": {"P#1–P#2": -0.75, "P#1–P#3": -1.2, "P#1–P#4": 1.52, "P#2–P#5": -0.11, "P#2–P#6": 0.44}, "direction_of_P#1's_move": "4° from a ⟨111⟩ direction", "by_method_with_64_sites_and_one_k_point_cm⁻¹": {"r²SCAN": 460, "HSE06": 477, "PBEsol": 446, "RPBE": 451}, "methods'_range_as_%_of_their_mean": 6.9}, {"r²SCAN_wavenumber_cm⁻¹": 421, "degeneracy": 1, "lies": "23% above the host's phonon bands", "motion": "It mainly stretches P#5–P#2.", "shares_of_its_kinetic_energy": {"P#2": 0.49, "P#5": 0.43, "P#6": 0.05}, "moves_for_a_longest_of_1": {"P#1": "-0.03 -0.07 -0.05", "P#2": "0.40 0.77 -0.49", "P#3": "-0.04 0.03 0.09", "P#4": "-0.04 0.05 -0.02", "P#5": "-0.42 -0.83 0.06", "P#6": "-0.01 -0.13 0.30"}, "changes_of_bonds_with_those_moves": {"P#1–P#2": -0.11, "P#1–P#3": -0.17, "P#1–P#4": 0.11, "P#2–P#5": 1.88, "P#2–P#6": -0.93}, "direction_of_P#2's_move": "16° from a ⟨111⟩ direction", "by_method_with_64_sites_and_one_k_point_cm⁻¹": {"r²SCAN": 420, "HSE06": 435, "PBEsol": 408, "RPBE": 416}, "methods'_range_as_%_of_their_mean": 6.6}, {"r²SCAN_wavenumber_cm⁻¹": 394, "degeneracy": 1, "lies": "15% above the host's phonon bands", "shares_of_its_kinetic_energy": {"P#4": 0.34, "P#3": 0.2, "P#2": 0.15, "P#1": 0.15, "P#6": 0.11, "P#5": 0.02}, "moves_for_a_longest_of_1": {"P#1": "-0.26 -0.41 0.46", "P#2": "-0.48 0.08 -0.46", "P#3": "0.26 -0.01 -0.72", "P#4": "0.53 0.83 -0.17", "P#5": "0.18 0.17 0.10", "P#6": "0.18 0.04 0.53"}, "changes_of_bonds_with_those_moves": {"P#1–P#2": 0.38, "P#1–P#3": 0.95, "P#1–P#4": 1.09, "P#2–P#5": -0.13, "P#2–P#6": -1.08}}, {"r²SCAN_wavenumber_cm⁻¹": 370, "degeneracy": 1, "lies": "8% above the host's phonon bands", "shares_of_its_kinetic_energy": {"P#6": 0.34, "P#2": 0.24, "P#5": 0.14, "P#3": 0.08, "P#4": 0.07, "P#1": 0.07}, "moves_for_a_longest_of_1": {"P#1": "0.31 -0.27 0.20", "P#2": "-0.20 0.33 0.75", "P#3": "0.24 -0.04 -0.43", "P#4": "0.16 0.41 -0.15", "P#5": "-0.22 -0.50 -0.35", "P#6": "-0.27 -0.16 -0.95", "P#7": "-0.03 -0.03 0.06", "P#9": "0.05 -0.02 -0.01"}, "changes_of_bonds_with_those_moves": {"P#1–P#2": 0.69, "P#1–P#3": 0.45, "P#1–P#4": 0.37, "P#2–P#5": 0.32, "P#2–P#6": 1.32}, "direction_of_P#2's_move": "25° from a ⟨110⟩ direction"}, {"r²SCAN_wavenumber_cm⁻¹": 273, "degeneracy": 1, "lies": "in the gap between the host's phonon bands, from 179 to 295 cm⁻¹", "motion": "It's mostly a motion of other atoms, with under a tenth of its kinetic energy on P#1 and P#2.", "shares_of_its_kinetic_energy": {"P#5": 0.31, "P#7": 0.23, "P#4": 0.08, "P#6": 0.05}, "moves_for_a_longest_of_1": {"P#1": "-0.04 -0.09 0.13", "P#2": "0.03 0.22 0.04", "P#3": "0.00 -0.01 0.15", "P#4": "0.34 -0.31 -0.21", "P#5": "0.79 -0.33 0.51", "P#6": "-0.28 0.24 -0.20", "P#7": "0.39 0.40 -0.67", "P#9": "-0.01 -0.10 0.00"}, "changes_of_bonds_with_those_moves": {"P#1–P#4": -0.17, "P#2–P#5": 0.33, "P#2–P#6": 0.31}}, {"r²SCAN_wavenumber_cm⁻¹": 267, "degeneracy": 1, "lies": "in the gap between the host's phonon bands, from 179 to 295 cm⁻¹", "motion": "It's mostly a motion of other atoms, with under a tenth of its kinetic energy on P#1 and P#2.", "shares_of_its_kinetic_energy": {"P#6": 0.49, "P#5": 0.08, "P#1": 0.05, "P#3": 0.05, "P#2": 0.03, "P#4": 0.03}, "moves_for_a_longest_of_1": {"P#1": "-0.13 0.15 -0.25", "P#2": "-0.09 0.12 0.21", "P#3": "0.27 0.15 -0.07", "P#4": "-0.10 -0.05 -0.22", "P#5": "0.15 -0.27 0.26", "P#6": "0.86 0.49 -0.15", "P#7": "-0.08 -0.09 0.13", "P#9": "-0.05 -0.03 0.06"}, "changes_of_bonds_with_those_moves": {"P#1–P#4": -0.14, "P#2–P#5": 0.25, "P#2–P#6": 0.19}}, {"r²SCAN_wavenumber_cm⁻¹": 254, "degeneracy": 1, "lies": "in the gap between the host's phonon bands, from 179 to 295 cm⁻¹", "motion": "It's mostly a motion of other atoms, with under a tenth of its kinetic energy on P#1 and P#2.", "shares_of_its_kinetic_energy": {"P#3": 0.35, "P#9": 0.11, "P#6": 0.1, "P#4": 0.07, "P#2": 0.06, "P#1": 0.04, "P#5": 0.03, "In#8": 0.03}, "moves_for_a_longest_of_1": {"P#1": "0.13 0.03 0.30", "P#2": "0.04 -0.30 -0.28", "P#3": "-0.96 -0.27 -0.07", "P#4": "0.01 0.32 0.32", "P#5": "0.07 -0.30 -0.04", "P#6": "0.34 0.20 -0.38", "P#7": "-0.02 0.06 0.04", "In#8": "0.11 -0.06 0.08", "P#9": "-0.32 -0.36 0.30"}, "changes_of_bonds_with_those_moves": {"P#1–P#3": 0.27, "P#1–P#4": 0.2, "P#2–P#6": 0.2}}, {"r²SCAN_wavenumber_cm⁻¹": 222, "degeneracy": 1, "lies": "in the gap between the host's phonon bands, from 179 to 295 cm⁻¹", "motion": "It's shared by P#1 and P#2.", "shares_of_its_kinetic_energy": {"P#2": 0.33, "P#1": 0.21, "P#3": 0.17, "P#6": 0.08, "In#8": 0.07}, "moves_for_a_longest_of_1": {"P#1": "-0.37 0.54 -0.45", "P#2": "-0.34 0.57 0.75", "P#3": "-0.64 -0.11 -0.33", "P#4": "0.09 0.11 -0.02", "P#5": "0.04 0.07 0.18", "P#6": "-0.19 -0.07 0.46", "In#8": "0.18 -0.14 0.09", "P#9": "0.07 0.08 -0.03"}, "changes_of_bonds_with_those_moves": {"P#1–P#3": 0.14}, "direction_of_P#2's_move": "17° from a ⟨111⟩ direction"}, {"r²SCAN_wavenumber_cm⁻¹": 213, "degeneracy": 1, "lies": "in the gap between the host's phonon bands, from 179 to 295 cm⁻¹", "motion": "It's shared by P#1 and P#2.", "shares_of_its_kinetic_energy": {"P#1": 0.37, "P#2": 0.17, "P#5": 0.14, "P#4": 0.09, "P#6": 0.06, "P#3": 0.04}, "moves_for_a_longest_of_1": {"P#1": "-0.27 -0.75 0.60", "P#2": "0.12 0.62 0.28", "P#3": "-0.25 -0.09 0.22", "P#4": "-0.05 -0.43 -0.20", "P#5": "-0.14 0.53 -0.27", "P#6": "0.38 0.15 0.01"}, "changes_of_bonds_with_those_moves": {"P#1–P#2": 0.13}, "direction_of_P#1's_move": "17° from a ⟨110⟩ direction"}], "light_atoms_in_r²SCAN": [{"atom": "P#1", "neighbours_Å": {"P#2": 2.155, "P#3": 2.168, "P#4": 2.217}, "principal_axes": [{"axis": "-0.63 0.53 0.57", "force_constant_eV/Å²": 16.7, "own_wavenumber_cm⁻¹": 383, "quartiles_cm⁻¹": [150, 460, 490]}, {"axis": "0.78 0.41 0.48", "force_constant_eV/Å²": 14.9, "own_wavenumber_cm⁻¹": 361, "quartiles_cm⁻¹": [180, 460, 460]}, {"axis": "-0.02 -0.74 0.67", "force_constant_eV/Å²": 7.34, "own_wavenumber_cm⁻¹": 254, "quartiles_cm⁻¹": [210, 210, 280]}]}, {"atom": "P#2", "neighbours_Å": {"P#1": 2.155, "P#5": 2.23, "P#6": 2.245}, "principal_axes": [{"axis": "-0.95 0.27 -0.16", "force_constant_eV/Å²": 15.6, "own_wavenumber_cm⁻¹": 370, "quartiles_cm⁻¹": [170, 390, 490]}, {"axis": "0.30 0.71 -0.63", "force_constant_eV/Å²": 12.4, "own_wavenumber_cm⁻¹": 330, "quartiles_cm⁻¹": [160, 370, 420]}, {"axis": "0.06 0.65 0.76", "force_constant_eV/Å²": 8.23, "own_wavenumber_cm⁻¹": 269, "quartiles_cm⁻¹": [210, 220, 370]}]}], "bonds_by_method_with_64_sites_and_one_k_point_Å": {"mean from P#1 to P#2, P#3 and P#4": {"r²SCAN": 2.179, "HSE06": 2.177, "PBEsol": 2.192, "RPBE": 2.196}, "mean from P#2 to P#1 and P#5": {"r²SCAN": 2.19, "HSE06": 2.188, "PBEsol": 2.202, "RPBE": 2.203}}, "host_crystal": {"primitive_cell_Å": ["2.9534 -2.9534 0.0000", "-2.9534 0.0000 -2.9533", "2.9534 2.9534 0.0000"], "supercell_matrices": {"64 sites": [[-2, -4, -2], [-2, 0, 2], [-2, 0, -2]]}}, "run_times": ["r²SCAN relaxation, force constants and local modes, in VASP, in the small cell, on a 2×2×2 k-mesh (64 atoms): 10,351 s on 32 vCPUs (AMD EPYC).", "r²SCAN relaxation and displacements, in VASP, in the small cell (64 atoms): 1,424 s on 16 vCPUs (AMD EPYC).", "HSE06 relaxation and displacements, in VASP, in the small cell (64 atoms): 4,212 s on 32 vCPUs (AMD EPYC).", "PBEsol relaxation and displacements, in VASP, in the small cell (64 atoms): 573 s on 16 vCPUs (Intel Xeon).", "RPBE relaxation and displacements, in VASP, in the small cell (64 atoms): 775 s on 16 vCPUs (AMD EPYC).", "r²SCAN single point at another spin, in VASP, in the small cell (64 atoms): 355 s on 16 vCPUs (AMD EPYC)."]}